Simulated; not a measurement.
{"series": "The 180° wall on (11-20), the armchair inversion boundary, in AlN alloyed with Mg and Ti in the ratio 1:1, in arrangement 1", "what_changes": "the share of its Al that is replaced", "about": "These values are gathered from the members' own records, and the series may have further members that aren't given here. A pair of members is compared in the methods that have both. The methods disagree on it if two put it in opposite orders, each by more than any stated margin, and it's otherwise too close to tell if one is within that margin. Signs are counted likewise. A percentage is null where the mean size is within the margin. Agreement between methods doesn't show that they're right.", "quantities": [{"quantity": "the wall's energy, in mJ/m²", "methods_and_checks": ["Plane-wave PAW DFT at 0 K in the DFT code. The structures are r²SCAN+rVV10's, and the other methods are single points on those, scaled to their own lattices. No directly measured wall energy was found to check these against."], "members": [{"member": "8.3%", "r²SCAN+rVV10": 279.0, "r²SCAN": 265.0, "PBEsol": 273.0, "LDA": 287.0, "HSE06": 268.0}, {"member": "16.7%", "r²SCAN+rVV10": 274.0, "r²SCAN": 262.0, "PBEsol": 265.0, "LDA": 278.0, "HSE06": 264.0}, {"member": "25.0%", "r²SCAN+rVV10": 261.0, "r²SCAN": 249.0, "PBEsol": 249.0, "LDA": 261.0, "HSE06": 248.0}, {"member": "33.3%", "r²SCAN+rVV10": 254.0, "r²SCAN": 243.0, "PBEsol": 242.0, "LDA": 254.0, "HSE06": 242.0}, {"member": "41.7%", "r²SCAN+rVV10": 228.0, "r²SCAN": 218.0, "PBEsol": 215.0, "LDA": 226.0, "HSE06": 215.0}, {"member": "50.0%", "r²SCAN+rVV10": 215.0, "r²SCAN": 206.0, "PBEsol": 200.0, "LDA": 211.0, "HSE06": 202.0}], "agreement": {"margin": 10.0, "all methods": {"on_each_member's_sign": {"agree": 6, "disagree": 0}, "on_each_pair's_order": {"agree": 13, "disagree": 0, "too_close_to_tell": 2}}, "r²SCAN against r²SCAN+rVV10": {"on_each_member's_sign": {"agree": 6, "disagree": 0}, "on_each_pair's_order": {"agree": 13, "disagree": 0, "too_close_to_tell": 2}, "mean_difference": -11.3, "mean_absolute_difference_as_percent_of_the_mean_size": 4.5, "mean_absolute_difference_in_changes_between_members_as_percent_of_their_mean_size": 6.9}, "PBEsol against r²SCAN+rVV10": {"on_each_member's_sign": {"agree": 6, "disagree": 0}, "on_each_pair's_order": {"agree": 13, "disagree": 0, "too_close_to_tell": 2}, "mean_difference": -11.2, "mean_absolute_difference_as_percent_of_the_mean_size": 4.4, "mean_absolute_difference_in_changes_between_members_as_percent_of_their_mean_size": 12.3}, "LDA against r²SCAN+rVV10": {"on_each_member's_sign": {"agree": 6, "disagree": 0}, "on_each_pair's_order": {"agree": 13, "disagree": 0, "too_close_to_tell": 2}, "mean_difference": 1.0, "mean_absolute_difference_as_percent_of_the_mean_size": 1.2, "mean_absolute_difference_in_changes_between_members_as_percent_of_their_mean_size": 16.8}, "HSE06 against r²SCAN+rVV10": {"on_each_member's_sign": {"agree": 6, "disagree": 0}, "on_each_pair's_order": {"agree": 13, "disagree": 0, "too_close_to_tell": 2}, "mean_difference": -12.0, "mean_absolute_difference_as_percent_of_the_mean_size": 4.8, "mean_absolute_difference_in_changes_between_members_as_percent_of_their_mean_size": 4.7}}}, {"quantity": "the mean barrier to one step of the wall, in mJ/m²", "methods_and_checks": ["Plane-wave PAW DFT at 0 K in the DFT code. The structures are r²SCAN+rVV10's, and the other methods are single points on those, scaled to their own lattices. These barriers are for a periodic cell, and none has been checked against a measurement. In AlN eight defects' effects on one changed by 100% of their mean size, on average, in a cell of twice the area. The wall was held flat, so that all the rows of atoms in one plane reverse together. A wall that moves row by row meets lower barriers."], "members": [{"member": "8.3%", "r²SCAN+rVV10": 288.0, "r²SCAN": 289.0, "PBEsol": 263.0, "LDA": 275.0, "HSE06": 286.0}, {"member": "16.7%", "r²SCAN+rVV10": 238.0, "r²SCAN": 239.0, "PBEsol": 216.0, "LDA": 226.0, "HSE06": 234.0}, {"member": "25.0%", "r²SCAN+rVV10": 216.0, "r²SCAN": 217.0, "PBEsol": 197.0, "LDA": 207.0, "HSE06": 212.0}, {"member": "33.3%", "r²SCAN+rVV10": 161.0, "r²SCAN": 162.0, "PBEsol": 146.0, "LDA": 153.0, "HSE06": 157.0}, {"member": "41.7%", "r²SCAN+rVV10": 204.0, "r²SCAN": 206.0, "PBEsol": 185.0, "LDA": 193.0, "HSE06": 202.0}, {"member": "50.0%", "r²SCAN+rVV10": 152.0, "r²SCAN": 155.0, "PBEsol": 140.0, "LDA": 145.0, "HSE06": 155.0}], "agreement": {"margin": 10.0, "all methods": {"on_each_member's_sign": {"agree": 6, "disagree": 0}, "on_each_pair's_order": {"agree": 13, "disagree": 0, "too_close_to_tell": 2}}, "r²SCAN against r²SCAN+rVV10": {"on_each_member's_sign": {"agree": 6, "disagree": 0}, "on_each_pair's_order": {"agree": 14, "disagree": 0, "too_close_to_tell": 1}, "mean_difference": 1.5, "mean_absolute_difference_as_percent_of_the_mean_size": 0.7, "mean_absolute_difference_in_changes_between_members_as_percent_of_their_mean_size": 1.4}, "PBEsol against r²SCAN+rVV10": {"on_each_member's_sign": {"agree": 6, "disagree": 0}, "on_each_pair's_order": {"agree": 14, "disagree": 0, "too_close_to_tell": 1}, "mean_difference": -18.7, "mean_absolute_difference_as_percent_of_the_mean_size": 8.9, "mean_absolute_difference_in_changes_between_members_as_percent_of_their_mean_size": 9.3}, "LDA against r²SCAN+rVV10": {"on_each_member's_sign": {"agree": 6, "disagree": 0}, "on_each_pair's_order": {"agree": 14, "disagree": 0, "too_close_to_tell": 1}, "mean_difference": -10.0, "mean_absolute_difference_as_percent_of_the_mean_size": 4.8, "mean_absolute_difference_in_changes_between_members_as_percent_of_their_mean_size": 4.8}, "HSE06 against r²SCAN+rVV10": {"on_each_member's_sign": {"agree": 6, "disagree": 0}, "on_each_pair's_order": {"agree": 13, "disagree": 0, "too_close_to_tell": 2}, "mean_difference": -2.17, "mean_absolute_difference_as_percent_of_the_mean_size": 1.5, "mean_absolute_difference_in_changes_between_members_as_percent_of_their_mean_size": 4.7}}}]}